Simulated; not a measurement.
{"property": "segregation of a dopant, solute or vacancy to a planar fault", "host": "BP", "host_structure": "zinc-blende", "fault": "coherent twin boundary on (1 1 1)", "guest": "S on a site of P, at a charge of +1", "series": ["Guests on sites of P at the coherent twin boundary on (1 1 1) in zinc-blende BP"], "definition": "A segregation energy is that of the cell with the guest at a site, less that with it at the reference, 8.8 Å from the fault's middle. A negative one means that the fault binds the guest. The twin is a rotated one, which keeps the crystal's polarity. The cell has a uniform background of opposite charge, and no free carriers. The record is for this charge alone, which needn't be the stable one. The fault is polar: in r²SCAN an electron's potential energy steps by −0.045 eV across it, as the height rises towards the cation face. So a positive guest lies 0.045 eV higher anywhere above the fault, until free carriers screen the step. Its energies are shifted to count from the crystal on the other side, with the repeated cell's own field taken out. Every method takes r²SCAN's step, so they agree more than they otherwise would. ", "method": "r²SCAN in VASP 6.6.1, with plane waves and PAW, in a fixed periodic cell of 336 sites, in which the faults lie 18 Å apart and the guest 11.1 Å from its images. The learned potential PET-MAD, which knows no charge, relaxed 24 starts, with the guest or its neighbours pushed off each site. r²SCAN relaxed every atom, from each ideal site, shaken and without symmetry. It took the PAW files P, B and S, and our own optimiser moved the atoms. Any Bader charges are critic2's, on VASP's grid, and any moments are within the PAW spheres. The plane waves had a cutoff of 400 eV, with Gaussian smearing of 0.01 eV, and energies are taken to zero width. The k-mesh was 2×2×1, shifted off Γ. Each final structure was run with and without spin, unless it had closed shells and a gap of over 0.4 eV, and the lower state kept. HSE06 and PBEsol repeated the main sites as single points on r²SCAN's structures, at 400 and 400 eV. The structures were scaled by 0.998 for PBEsol, which brings the pure host to that functional's own volume. HSE06 began from r²SCAN's spin, at the one k-point (¼, ¼, ¼) and with a coarser grid for the orbitals, and its energies add r²SCAN's change from those to its own mesh and grid. There is no spin–orbit coupling, and no vibration or temperature. Neighbours are listed out to 2.39 Å, or to 1.22 times the nearest one's distance if that is more. The clean fault's and the perfect crystal's values are from smaller cells, with their own meshes and cutoffs. VASP's warning BRMIX is harmless where it comes from starting a charged cell with neutral atoms' densities.", "known_errors": "No segregation energy has been checked against a measurement. Wider or longer cells moved ten guests' energies by 0.003 eV (3%) on average, and at most by 0.019. A search with about three times the starts, and harder shakes, changed one of 32 cases drawn at random by over 0.01 eV: an interstitial H, by 0.08. None of those guests had a lone pair. Any checks and tests that are quoted were made in another program, our DFT code, on like cells. On 33 cases in semiconductors, the two programs' segregation energies differed on average by 0.005 eV (2%) in r²SCAN and 0.004 (2%) in HSE06, and at most by 0.04 of 1.5 eV.", "segregation_energy_on_the_site_nearest_the_fault's_middle_eV": {"r2SCAN": 0.05, "HSE06": 0.056, "PBEsol": 0.06}, "agreement": "The methods agree on the sign. They span 0.01, or 18% of their mean size.", "lowest_site_near_the_fault": {"height_ang": -4.26, "segregation_energy_eV": {"r2SCAN": -0.003, "HSE06": -0.003, "PBEsol": -0.003}}, "sites": [{"height_ang": 0.99, "segregation_energy_eV": {"r2SCAN": 0.05, "HSE06": 0.056, "PBEsol": 0.06}, "r2SCAN": {"without_the_guest": {"stacking": "hexagonal", "neighbours_ang": "3 B at 1.964, 1 B at 1.986"}, "neighbours_ang": "3 B at 1.991, 1 B at 2.021", "move_off_the_site_ang": 0.0, "bader_charge_e": -1.2, "gap_on_a_mesh_that_misses_the_band_edges_eV": 1.3}}, {"height_ang": -1.65, "segregation_energy_eV": {"r2SCAN": 0.019, "HSE06": 0.019, "PBEsol": 0.017}, "r2SCAN": {"without_the_guest": {"stacking": "cubic", "neighbours_ang": "4 B at 1.963"}, "neighbours_ang": "4 B at 1.986", "move_off_the_site_ang": 0.0, "bader_charge_e": -1.2, "gap_on_a_mesh_that_misses_the_band_edges_eV": 1.27}}, {"height_ang": 3.61, "segregation_energy_eV": {"r2SCAN": 0.057}, "r2SCAN": {"without_the_guest": {"stacking": "cubic", "neighbours_ang": "4 B at 1.961"}, "neighbours_ang": "1 B at 1.981, 3 B at 1.989", "move_off_the_site_ang": 0.0, "bader_charge_e": -1.2, "gap_on_a_mesh_that_misses_the_band_edges_eV": 1.28}}, {"height_ang": -4.26, "segregation_energy_eV": {"r2SCAN": -0.003, "HSE06": -0.003, "PBEsol": -0.003}, "r2SCAN": {"without_the_guest": {"stacking": "cubic", "neighbours_ang": "4 B at 1.962"}, "neighbours_ang": "4 B at 1.989", "move_off_the_site_ang": 0.0, "bader_charge_e": -1.2, "gap_on_a_mesh_that_misses_the_band_edges_eV": 1.28}}, {"height_ang": -6.88, "segregation_energy_eV": {"r2SCAN": -0.001}, "r2SCAN": {"without_the_guest": {"stacking": "cubic", "neighbours_ang": "4 B at 1.962"}, "neighbours_ang": "4 B at 1.988", "move_off_the_site_ang": 0.0, "bader_charge_e": -1.2, "gap_on_a_mesh_that_misses_the_band_edges_eV": 1.26}}, {"height_ang": 8.84, "role": "the reference", "stands_at_eV": 0.045, "r2SCAN": {"without_the_guest": {"stacking": "cubic", "neighbours_ang": "4 B at 1.962"}, "neighbours_ang": "4 B at 1.988", "move_off_the_site_ang": 0.0, "bader_charge_e": -1.2, "gap_on_a_mesh_that_misses_the_band_edges_eV": 1.26}}], "clean_fault_r2SCAN": {"energy_mJ_per_m2": 18.8, "expansion_along_the_normal_ang": 0.023, "volume_for_each_site_ang3": 11.65}, "perfect_crystal_r2SCAN": {"space_group": "F-43m (216)", "unstrained_cell_to_which_the_indices_refer": {"a_ang": 4.532, "b_ang": 4.532, "c_ang": 4.532, "alpha": 90.0, "beta": 90.0, "gamma": 90.0}, "bulk_modulus_at_fixed_shape_and_sites_GPa": 170, "unstrained_gap_on_its_own_denser_mesh_eV": 1.44}, "structures_r2SCAN": {"about": "The atoms are those nearest the guest, in Å from it, with z along the fault's normal.", "cell_ang": [[9.614, -5.551, 0.0], [0.0, 11.101, 0.0], [0.0, 0.0, 36.678]], "at_a_height_of_0.99_ang": ["S 0.000 0.000 0.000", "B 1.624 0.937 0.668", "B 0.000 -1.875 0.668", "B -1.625 0.937 0.668", "B 0.000 -0.001 -2.021", "P 1.596 2.783 -0.010", "P 3.209 -0.011 -0.009", "P 1.613 -2.775 -0.009", "P -1.596 2.784 -0.010", "P -1.613 -2.775 -0.009", "P -3.210 -0.010 -0.009", "P 1.597 0.922 2.630", "P 0.000 -1.845 2.630", "P -1.598 0.922 2.630", "P 1.613 0.930 -2.644", "P -1.613 0.930 -2.644", "P 0.000 -1.864 -2.644"], "at_the_reference": ["S 0.000 0.000 0.000", "B 0.000 -0.001 -1.988", "B 1.623 0.937 0.665", "B 0.000 -1.875 0.665", "B -1.624 0.936 0.665", "P 1.597 2.784 -0.007", "P -1.597 2.783 -0.007", "P 3.210 -0.010 -0.007", "P -1.612 -2.775 -0.007", "P 1.613 -2.776 -0.007", "P -3.210 -0.010 -0.007", "P 1.597 0.921 2.629", "P 0.000 1.861 -2.617", "P -1.597 0.921 2.629", "P -1.612 -0.931 -2.617", "P 1.613 -0.932 -2.617", "P 0.000 -1.845 2.629"]}, "run_times": ["r²SCAN relaxation of the perfect crystal, in VASP (2 atoms): 55 s on 16 vCPUs (Intel Xeon).", "r²SCAN relaxation of a fault, with single points of it and of the perfect crystal, in VASP, 2 runs (28 to 52 atoms): 239 to 686 s each on 32 vCPUs (AMD EPYC, Intel Xeon).", "a search of a guest's sites and forms on the learned potential PET-MAD (336 atoms): 144 s on 16 vCPUs (Intel Xeon).", "r²SCAN runs of the wide cell without a guest, in VASP, 2 runs (336 atoms): 814 to 25,003 s each on 32 vCPUs (AMD EPYC).", "r²SCAN relaxation and single point of a guest at one site, in VASP, 6 runs (336 atoms): 3,231 to 5,337 s each on 32 vCPUs (AMD EPYC, Intel Xeon).", "HSE06 single points on r²SCAN's structures, in VASP, 4 runs (336 atoms): 2,118 to 4,072 s each on 32 vCPUs (AMD EPYC).", "PBEsol search for the perfect crystal's volume, in VASP (2 atoms): 14 s on 16 vCPUs (AMD EPYC).", "PBEsol single points on r²SCAN's structures, in VASP, 4 runs (336 atoms): 344 to 451 s each on 32 vCPUs (AMD EPYC)."]}